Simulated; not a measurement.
{"formula": "Ba4PaRu3O12", "space_group": "Cm", "property": "lattice thermal conductivity", "of": {"temperature_K": 300}, "method": {"name": "harmonic phonons by finite displacements in r²SCAN", "program": "Our DFT code for the forces and phonopy 4.13 for the interpolation, with our own scripts for the force constants and sums", "known_error": "In our tests of r²SCAN, 11 of 136 crystals with a measured structure had an imaginary mode, and in 7 crystals whose lowest mode was at 20i to 73i cm⁻¹, VASP's lay within 9 cm⁻¹ of it."}, "notes": ["Wavevectors q are in the reciprocal axes of the conventional cell.", "The vibrations are calculated without spin–orbit coupling, which can shift them with such heavy atoms.", "The remaining notes are on the crystal's structure and ground state.", "The crystal's structure is within 0.1 Å of space group C2/m.", "Few compounds of Pa have been made, so a missing competing phase is likelier than usual.", "The magnetic orders were compared without spin–orbit coupling, which is strong on Ru, and can change which is lowest.", "r²SCAN can choose the wrong magnetic order, or give one to a crystal that really has none."], "caution": "Some of these results are doubtful; see the notes after them.", "values": {"conductivity_W_per_m_K": null}, "structure": {"cell": {"a": 10.139, "b": 5.908, "c": 10.448, "beta": 110.07}, "sites": [["Ba", "2a", 0, 0, 0], ["Ba", "2a", 0.1463, 0, 0.441], ["Ba", "2a", 0.4092, 0, 0.2364], ["Ba", "2a", 0.557, 0, 0.6808], ["Pa", "2a", 0.2785, 0, 0.8405], ["Ru", "2a", 0.6999, 0, 0.0847], ["Ru", "2a", 0.7778, 0, 0.3392], ["Ru", "2a", 0.8575, 0, 0.5966], ["O", "2a", 0.0559, 0, 0.7228], ["O", "2a", 0.5024, 0, 0.9586], ["O", "2a", 0.6612, 0, 0.4638], ["O", "2a", 0.8966, 0, 0.2163], ["O", "4b", 0.1592, 0.2656, 0.2114], ["O", "4b", 0.247, 0.2546, 0.9735], ["O", "4b", 0.3104, 0.2554, 0.708], ["O", "4b", 0.3973, 0.2706, 0.4692]], "relaxed_in": "r²SCAN", "starting_structure": "a guess, made by putting other elements into another crystal's structure, and relaxing or resizing it with learned potentials"}, "ground_state": {"method": "r²SCAN", "program": "our DFT code", "energy_above_hull_meV_per_atom": 0, "magnetic_order": "antiferromagnetic"}, "notes_on_the_results": {"notes": ["No conductivity was calculated, since the Boltzmann equation needs every phonon to be real.", "With so small a gap the electrons are smeared by 0.15 eV, as a metal's are, which can put some of them across it.", "There are imaginary modes at 6 of the 6 wavevectors that were calculated. The lowest calculated mode is 413i cm⁻¹ at the zone-boundary point q = (1, 0, 0). It has 94% of its kinetic energy on O. O moves furthest. So the crystal, as calculated, would distort at 0 K.", "In a magnet with a gap, an imaginary mode of over half the spectrum's highest frequency may mean that the electrons' calculated state is itself unstable, or nearly so, to another order of charges or orbitals. Its size may then be far off, and it needn't show that the real crystal distorts.", "The remaining notes are on the crystal's structure and ground state.", "The crystal's relaxation began in space group R-3m with 20 atoms in the primitive cell, and didn't keep that symmetry.", "The ground state's band edges weren't searched for again with spin–orbit coupling, so its gap with that may be too wide.", "Without a U, the gap in r²SCAN of a compound with moments on an open d shell can be several times too narrow."]}, "run_times": {"this_property": ["Our DFT code, r²SCAN single point, 301 runs (spin-polarised): from 5.2 min (40 atoms, 96 k-points) to 62 min (80 atoms, 48 k-points) on 16 vCPUs, summing to 124 h.", "phonopy, phonon spectrum and thermal properties from given force constants (20 atoms): 3 s on 4 vCPUs (AMD EPYC).", "phonopy, phonon density of states from given force constants (20 atoms): 2 s on 4 vCPUs (AMD EPYC).", "Together these used 1981 vCPU-hours."]}}